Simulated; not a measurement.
{"subject": "Diffusion of B as an interstitial along the Σ5 (310)[001] symmetric tilt boundary of Al3Sc (L12)", "series": ["Interstitials diffusing along the Σ5 (310)[001] symmetric tilt boundary of Al3Sc (L12), in which the moving element changes", "Diffusion of B as an interstitial along grain boundaries of Al3Sc (L12), in which the boundary changes"], "method": "Plane-wave PAW r²SCAN, at a cutoff of 330 eV, with no spin–orbit coupling, zero-point energy, tunnelling or entropy. The periodic cell has 176 sites and one defect, 8.2 Å from its images. Its size is fixed, as are the atoms at its second boundary, 14.6 Å away. The perfect crystal's cell has 108 sites, and meshes that are about as dense. A learned potential proposed the defect's forms and the hops between them, some of several atoms at once, within about 4.5 Å of the boundary. An optimiser of ours then relaxed on r²SCAN's forces the forms that might be lowest, and the forms and saddles of the lowest routes, aiming at 0.03 eV/Å, on 4 k-points and with a Gaussian smearing of 0.25 eV. Those runs had no spin. Hops in which atoms pass from site to site in a ring round the cell, or that take an antisite about half its width from the rest of the defect, were left out. Each relaxed hop was traced from end to end, in steps that move no atom by more than about 1 Å, so a short one may have no points but its ends and its top. No frequencies were calculated. Each energy is a single point on 19 k-points, with a search for lower electronic states, extrapolated from a smearing of 0.15 eV. There the program solves a few k-points and interpolates to the rest, and the search's trials take a coarser mesh. The other methods are such single points on r²SCAN's deciding structures, on 19 k-points, scaled to their own volume of Al3Sc: PBEsol (300 eV, lengths × 0.9961) and RPBE (300 eV, lengths × 1.0128). Lengths, charges and moments are r²SCAN's. A route is a chain of hops that carries B on without end, at least partly along the named direction, and its migration barrier is its highest point over that defect's lowest form. Each migration barrier counts from the lowest state in its own cell, so where the boundary binds the mover it can have a higher one than the crystal and still carry more.", "known_errors": "In random cases without a gap, a second search, twice as hard and on another potential, changed the easiest direction's value by 0.03 eV on average (2% of the mean value), and by over 0.1 eV in 4 of 32, and the other direction's by 0.02 eV on average (1% of the mean value), and by over 0.1 eV in 3 of 32. In tests, mostly of metals' grain boundaries, a new search in a cell of about twice the area changed the easiest direction's value by 0.15 eV on average (8% of the mean value), and by over 0.1 eV in 7 of 12, and the other direction's by 0.13 eV on average (6% of the mean value), and by over 0.1 eV in 3 of 11. One ordered boundary or interface at 0 K isn't a real one, which is more disordered and has many routes.", "lab_check": "Too few measurements could be compared to pass or fail our migration barriers in conducting compounds. The mean error of r²SCAN was 1.56 eV for 3 loosely measured activation energies of guests in films of TiN (205% of their size, with all of ours too high). Such measurements disagree widely, and a film may have open gaps between its grains.", "clean_boundary": {"method": "r²SCAN", "crystal": "L12", "sigma": 5, "disorientation_deg": 36.87, "energy_J_m2": 0.948, "excess_volume_A": 0.36, "work_of_separation_J_m2": 2.34, "roomiest_hole_radius_A": 2.33, "roomiest_hole_radius_in_the_bulk_A": 2.04, "repeat_in_coincidence_cells": 1, "found_by": "A search of 14,203 trials on interatomic potentials, ranked by the learned PET-MAD, varied the grains' slide, the boundary's number of atoms and its repeat, at the crystal's composition. r²SCAN relaxed the lowest candidates, and this is the lowest of those that ended soundly, or the simplest that ties with it."}, "in_the_perfect_crystal": [{"defect": "B as an interstitial", "searched": {"PET-MAD": {"starts": 25, "forms": 2, "paths": 8}, "r²SCAN": {"forms": 2, "paths": 1}}, "forms": [{"form": "A", "B": {"neighbours_A": {"Al": [2.08, 2.08, 2.08, 2.08], "Sc": [2.21, 2.21]}, "next_atom_beyond_those_A": 3.59, "Voronoi_volume_A3": 9.5, "Bader_charge_e": -3.5}, "over_the_lowest_form_eV": {"r²SCAN": 0.0}}, {"form": "B", "B": {"neighbours_A": {"Al": [2.02, 2.25, 2.25, 2.25, 2.25]}, "next_atom_beyond_those_A": 2.95, "Voronoi_volume_A3": 11.6}, "atoms_between_sites": ["Al", "B"], "host_atoms_well_off_their_sites": 1, "over_the_lowest_form_eV": {"r²SCAN": 0.64}}], "main_hops": [{"hop": 1, "between_forms": ["A", "B"], "atoms_that_move_A": [["B", 2.32], ["Al", 0.92]], "B_at_the_top": {"neighbours_A": {"Al": [1.96, 1.96]}, "next_atom_beyond_those_A": 2.31, "Voronoi_volume_A3": 11.0, "Bader_charge_e": -2.91}, "top_over_its_two_ends_eV": {"r²SCAN": [1.74, 1.09]}, "top_over_the_lowest_form_eV": {"r²SCAN": 1.74}}], "lowest_route_in_any_direction": {"hops_in_a_repeat": 2, "repeat_A": 4.09, "highest_hop": 1, "migration_barrier_eV": {"r²SCAN": 1.74, "PBEsol": 1.64, "RPBE": 1.57}}}], "at_the_boundary": [{"defect": "B as an interstitial", "searched": {"PET-MAD": {"starts": 134, "forms": 44, "paths": 336}, "r²SCAN": {"forms": 16, "paths": 14, "further_tops_looked_at": 1}}, "forms": [{"form": "A", "B": {"height_A": 2.69, "neighbours_A": {"Al": [2.1, 2.1, 2.17], "Sc": [2.27, 2.28, 2.38]}, "next_atom_beyond_those_A": 3.39, "Voronoi_volume_A3": 10.9}, "over_the_lowest_form_eV": {"r²SCAN": 0.0}}, {"form": "B", "B": {"height_A": 0.54, "neighbours_A": {"Al": [2.16, 2.16, 2.18, 2.4], "Sc": [2.3, 2.3, 2.56]}, "next_atom_beyond_those_A": 3.82, "Voronoi_volume_A3": 11.0}, "over_the_lowest_form_eV": {"r²SCAN": 0.01}}, {"form": "C", "B": {"height_A": 1.69, "neighbours_A": {"Al": [2.04, 2.1, 2.18], "Sc": [2.47, 2.47]}, "next_atom_beyond_those_A": 2.92, "Voronoi_volume_A3": 12.8}, "atoms_between_sites": ["Al", "B"], "over_the_lowest_form_eV": {"r²SCAN": 0.34}}, {"form": "D", "B": {"height_A": 0.13, "neighbours_A": {"Al": [2.07, 2.15, 2.17, 2.19], "Sc": [2.28, 2.28]}, "next_atom_beyond_those_A": 2.91, "Voronoi_volume_A3": 10.5}, "over_the_lowest_form_eV": {"r²SCAN": 0.4}}, {"form": "E", "B": {"height_A": 2.28, "neighbours_A": {"Al": [2.12, 2.2, 2.25, 2.26, 2.26], "Sc": [2.71]}, "next_atom_beyond_those_A": 3.26, "Voronoi_volume_A3": 11.9}, "over_the_lowest_form_eV": {"r²SCAN": 0.47}}, {"form": "F", "B": {"height_A": 0.58, "neighbours_A": {"Al": [2.34, 2.37, 2.37, 2.39, 2.39, 2.77, 2.77], "Sc": [2.35, 2.51]}, "next_atom_beyond_those_A": 3.32, "Voronoi_volume_A3": 11.8}, "over_the_lowest_form_eV": {"r²SCAN": 0.52}}, {"form": "G", "B": {"height_A": 0.63, "neighbours_A": {"Al": [2.07, 2.08, 2.08, 2.15], "Sc": [2.26]}, "next_atom_beyond_those_A": 3.16, "Voronoi_volume_A3": 11.5}, "over_the_lowest_form_eV": {"r²SCAN": 0.7}}, {"form": "H", "B": {"height_A": 2.39, "neighbours_A": {"Al": [2.02, 2.07, 2.13, 2.13, 2.13], "Sc": [2.31]}, "next_atom_beyond_those_A": 3.59, "Voronoi_volume_A3": 9.8}, "over_the_lowest_form_eV": {"r²SCAN": 0.77}}, {"form": "I", "B": {"height_A": 0.09, "neighbours_A": {"Al": [2.03, 2.1, 2.12], "Sc": [2.2, 2.42]}, "next_atom_beyond_those_A": 2.76, "Voronoi_volume_A3": 11.8}, "over_the_lowest_form_eV": {"r²SCAN": 1.3}}], "main_hops": [{"hop": 1, "between_forms": ["A", "C"], "atoms_that_move_A": [["B", 2.38]], "B_at_the_top": {"height_A": 1.91, "neighbours_A": {"Al": [2.05, 2.24, 2.29], "Sc": [2.17, 2.37, 2.51]}, "next_atom_beyond_those_A": 2.99, "Voronoi_volume_A3": 11.8}, "top_over_its_two_ends_eV": {"r²SCAN": [0.91, 0.57]}, "top_over_the_lowest_form_eV": {"r²SCAN": 0.91}}, {"hop": 2, "between_forms": ["F", "I"], "atoms_that_move_A": [["B", 2.52]], "B_at_the_top": {"height_A": 0.38, "neighbours_A": {"Al": [2.01, 2.08, 2.08], "Sc": [2.18, 2.44]}, "next_atom_beyond_those_A": 3.16, "Voronoi_volume_A3": 12.3}, "top_over_its_two_ends_eV": {"r²SCAN": [0.83, 0.06]}, "top_over_the_lowest_form_eV": {"r²SCAN": 1.35}}, {"hop": 3, "between_forms": ["D", "E"], "atoms_that_move_A": [["B", 3.34]], "B_at_the_top": {"height_A": 1.04, "neighbours_A": {"Al": [2.04, 2.22, 2.22, 2.26, 2.36], "Sc": [2.24]}, "next_atom_beyond_those_A": 3.29, "Voronoi_volume_A3": 11.4}, "top_over_its_two_ends_eV": {"r²SCAN": [1.07, 1.0]}, "top_over_the_lowest_form_eV": {"r²SCAN": 1.47}}, {"hop": 4, "between_forms": ["H", "D"], "atoms_that_move_A": [["B", 2.69]], "B_at_the_top": {"height_A": 1.16, "neighbours_A": {"Al": [1.96, 1.99, 2.32, 2.32], "Sc": [2.51, 2.51]}, "next_atom_beyond_those_A": 3.08, "Voronoi_volume_A3": 11.6}, "top_over_its_two_ends_eV": {"r²SCAN": [0.92, 1.3]}, "top_over_the_lowest_form_eV": {"r²SCAN": 1.69}}, {"hop": 5, "between_forms": ["H", "G"], "atoms_that_move_A": [["B", 2.82]], "B_at_the_top": {"height_A": 1.49, "neighbours_A": {"Al": [1.98, 2.03, 2.2, 2.27, 2.45], "Sc": [2.46]}, "next_atom_beyond_those_A": 3.14, "Voronoi_volume_A3": 11.3}, "top_over_its_two_ends_eV": {"r²SCAN": [0.92, 1.0]}, "top_over_the_lowest_form_eV": {"r²SCAN": 1.7}}], "lowest_route_along_[001]": {"hops_in_a_repeat": 2, "repeat_A": {"[001]": 4.09, "[1-30]": 0.0}, "highest_hop": 1, "migration_barrier_eV": {"r²SCAN": 0.91, "PBEsol": 0.82, "RPBE": 0.82}}, "lowest_route_along_[1-30]": {"hops_in_a_repeat": 12, "repeat_A": {"[001]": 4.09, "[1-30]": 12.92}, "highest_hop": 5, "migration_barrier_eV": {"r²SCAN": 1.7, "PBEsol": 1.6, "RPBE": 1.52}}}], "result": {"in the perfect crystal": {"migration_barrier_eV": {"r²SCAN": 1.74, "PBEsol": 1.64, "RPBE": 1.57}}, "along [001]": {"migration_barrier_eV": {"r²SCAN": 0.91, "PBEsol": 0.82, "RPBE": 0.82}}, "along [1-30]": {"migration_barrier_eV": {"r²SCAN": 1.7, "PBEsol": 1.6, "RPBE": 1.52}}, "segregation_energy_eV_negative_if_bound": {"r²SCAN": -1.05, "PBEsol": -1.01, "RPBE": -0.92}, "easiest_top_over_the_lowest_state_in_the_perfect_crystal_eV": {"r²SCAN": -0.14, "PBEsol": -0.19, "RPBE": -0.1}, "easiest_direction_less_the_perfect_crystal_eV": {"r²SCAN": -0.82, "PBEsol": -0.82, "RPBE": -0.75}, "agreement": "The methods agree on the sign. In r²SCAN, PBEsol and RPBE the migration barrier is lower along the boundary. They span 0.07 eV, or 9% of the largest.", "with_the_segregation_energy_counted": {"about": "That difference plus the segregation energy is the change in the activation energy of the flux that this defect carries, while it's dilute and in equilibrium with the perfect crystal. A strongly bound one soon fills its sites, and then gains less. Another defect may carry more.", "easiest_direction_less_the_perfect_crystal_eV": {"r²SCAN": -1.87, "PBEsol": -1.83, "RPBE": -1.67}, "agreement": "The methods agree on the sign. In r²SCAN, PBEsol and RPBE that flux has a lower activation energy along the boundary. They span 0.20 eV, or 11% of the largest."}, "log10_rates": {"about": "The common logarithm of (kT/h) exp(−E/kT), per second, with that migration barrier as E. The prefactor is assumed, and entropies and correlation are left out, so it may be off by a few powers of ten. It's for a defect that is already there.", "at_100_C": {"easiest direction": {"r²SCAN": 0.6, "PBEsol": 1.8, "RPBE": 1.8, "spread": 1.2}, "perfect crystal": {"r²SCAN": -10.6, "PBEsol": -9.3, "RPBE": -8.3, "spread": 2.3}}, "at_400_C": {"easiest direction": {"r²SCAN": 6.3, "PBEsol": 7.0, "RPBE": 7.0, "spread": 0.7}, "perfect crystal": {"r²SCAN": 0.1, "PBEsol": 0.9, "RPBE": 1.4, "spread": 1.3}}}}, "structures": {"of": "B as an interstitial, at the boundary, relaxed in r²SCAN", "cell_A": [[8.1732, 0.0, 0.0], [4.0866, 12.923, 0.0], [0.0, 0.0, 29.1493]], "boundary_at_z_A": 14.57, "symbols": "Al Al Al Al Al Sc Al Al Sc Al Sc Al Al Al Al Al Al Sc Al Al Sc Al Sc Al Al Al Sc Al Al Al Al Sc Al Al Sc Al Al Al Al Sc Al Al Al Sc Al Al Sc Al Al Al Sc Al Al Al Al Sc Al Al Sc Al Sc Al Al Al Al Al Al Sc Al Al Sc Al Al Al Al Sc Al Al Sc Al Al Al Sc Al Al Al Al Sc Al Al Sc Al Al Al Sc Al Al Al Al Sc Al Al Sc Al Al Al Al Sc Al Al Sc Al Al Al Al Sc Al Al Al Sc Al Al Sc Al Al Al Sc Al Al Al Al Sc Al Al Sc Al Sc Al Al Al Al Al Al Sc Al Al Sc Al Al Al Al Sc Al Al Sc Al Al Al Sc Al Al Al Al Sc Al Al Sc Al Al Al Sc Al Al Al Al Sc B", "lowest_form_A": [[3.06, 8.68, 0.65], [3.06, 2.18, 0.86], [1.02, 6.67, 1.2], [1.02, 0.28, 1.24], [3.06, 4.71, 1.86], [3.06, 11.27, 1.95], [3.06, 8.88, 27.26], [3.06, 2.26, 27.37], [1.02, 10.69, 28.38], [3.06, 12.73, 28.6], [1.02, 3.98, 28.72], [3.06, 6.12, 28.77], [7.15, 8.68, 0.65], [7.15, 2.18, 0.86], [5.11, 6.67, 1.2], [5.11, 0.28, 1.24], [7.15, 4.71, 1.86], [7.15, 11.27, 1.95], [7.15, 8.88, 27.26], [7.15, 2.26, 27.37], [5.11, 10.69, 28.38], [7.15, 12.73, 28.6], [5.11, 3.98, 28.72], [7.15, 6.12, 28.77], [1.02, 9.31, 2.43], [1.02, 2.92, 2.5], [3.06, 7.36, 3.22], [3.07, 0.92, 3.25], [1.02, 11.91, 3.84], [1.02, 5.43, 3.86], [3.06, 9.95, 4.49], [3.06, 3.52, 4.54], [1.02, 8.01, 5.15], [1.02, 1.57, 5.14], [3.06, 12.55, 5.77], [3.06, 6.09, 5.84], [1.02, 10.6, 6.42], [1.02, 4.15, 6.47], [3.06, 2.2, 7.1], [3.06, 8.66, 7.13], [1.02, 0.27, 7.72], [1.02, 6.72, 7.78], [3.06, 11.26, 8.32], [3.06, 4.78, 8.44], [1.0, 9.3, 9.02], [1.02, 2.83, 9.06], [3.06, 0.89, 9.65], [3.06, 7.34, 9.82], [1.0, 11.91, 10.28], [1.01, 5.42, 10.38], [3.06, 10.04, 10.85], [3.06, 3.39, 11.01], [1.02, 1.49, 11.64], [0.96, 8.06, 11.81], [3.06, 12.48, 12.34], [3.06, 5.83, 12.53], [0.98, 3.96, 12.68], [0.99, 10.7, 12.79], [3.06, 2.24, 13.8], [1.03, 0.19, 14.04], [3.06, 8.89, 14.1], [0.98, 6.78, 14.26], [1.05, 4.23, 15.22], [1.03, 10.74, 15.44], [3.07, 6.24, 15.78], [3.06, 12.65, 15.82], [1.01, 8.21, 16.46], [1.02, 1.66, 16.53], [3.07, 3.61, 17.02], [3.06, 10.01, 17.08], [1.02, 5.56, 17.8], [1.02, 12.0, 17.83], [3.07, 1.02, 18.43], [3.07, 7.49, 18.43], [1.02, 2.97, 19.07], [1.03, 9.41, 19.12], [3.06, 4.91, 19.73], [3.06, 11.36, 19.73], [1.02, 0.38, 20.37], [1.02, 6.84, 20.4], [3.06, 2.32, 21.02], [3.07, 8.77, 21.05], [1.02, 4.26, 21.69], [1.02, 10.72, 21.69], [3.07, 12.65, 22.31], [3.06, 6.2, 22.32], [1.02, 1.68, 22.95], [1.02, 8.14, 23.0], [3.06, 3.63, 23.62], [3.07, 10.08, 23.65], [1.02, 12.03, 24.25], [1.02, 5.56, 24.32], [3.07, 1.02, 24.88], [3.07, 7.46, 24.94], [1.02, 2.96, 25.49], [1.02, 9.48, 25.59], [3.06, 11.4, 26.23], [3.06, 4.86, 26.34], [1.02, 0.44, 26.9], [1.02, 6.9, 26.94], [5.11, 9.31, 2.43], [5.11, 2.92, 2.5], [7.15, 7.36, 3.22], [7.15, 0.92, 3.25], [5.11, 11.91, 3.84], [5.11, 5.43, 3.86], [7.15, 9.95, 4.49], [7.15, 3.52, 4.54], [5.11, 8.01, 5.15], [5.11, 1.57, 5.14], [7.15, 12.55, 5.78], [7.15, 6.08, 5.82], [5.11, 10.6, 6.42], [5.11, 4.15, 6.47], [7.15, 2.2, 7.1], [7.15, 8.64, 7.1], [5.11, 0.27, 7.72], [5.11, 6.72, 7.78], [7.15, 11.24, 8.35], [7.15, 4.78, 8.42], [5.13, 9.3, 9.02], [5.11, 2.83, 9.06], [7.15, 0.87, 9.66], [7.15, 7.34, 9.74], [5.13, 11.91, 10.28], [5.11, 5.41, 10.38], [7.15, 9.97, 10.9], [7.15, 3.4, 11.0], [5.11, 1.49, 11.64], [5.16, 8.06, 11.81], [7.15, 12.51, 12.31], [7.15, 5.98, 12.39], [5.15, 3.96, 12.68], [5.14, 10.7, 12.79], [7.15, 2.2, 13.82], [5.09, 0.19, 14.04], [7.15, 8.94, 14.16], [5.15, 6.78, 14.26], [5.08, 4.24, 15.22], [5.1, 10.74, 15.44], [7.15, 6.24, 15.84], [7.15, 12.64, 15.84], [5.12, 8.21, 16.46], [5.11, 1.66, 16.53], [7.15, 3.6, 17.01], [7.15, 10.01, 17.08], [5.11, 5.56, 17.8], [5.11, 12.0, 17.83], [7.15, 1.01, 18.43], [7.15, 7.49, 18.45], [5.11, 2.97, 19.07], [5.1, 9.41, 19.12], [7.15, 4.91, 19.73], [7.15, 11.36, 19.74], [5.11, 0.38, 20.37], [5.11, 6.84, 20.4], [7.15, 2.32, 21.02], [7.15, 8.77, 21.05], [5.11, 4.27, 21.69], [5.11, 10.72, 21.69], [7.15, 12.65, 22.31], [7.15, 6.2, 22.32], [5.11, 1.68, 22.95], [5.11, 8.14, 23.0], [7.15, 3.63, 23.62], [7.15, 10.08, 23.65], [5.11, 12.03, 24.25], [5.11, 5.56, 24.32], [7.15, 1.02, 24.88], [7.15, 7.46, 24.94], [5.11, 2.96, 25.49], [5.11, 9.48, 25.59], [7.15, 11.4, 26.23], [7.15, 4.86, 26.34], [5.11, 0.44, 26.9], [5.11, 6.9, 26.94], [3.06, 8.02, 11.88]], "top_of_the_easiest_route_A": [[3.06, 8.68, 0.65], [3.06, 2.18, 0.86], [1.02, 6.67, 1.2], [1.02, 0.28, 1.24], [3.06, 4.71, 1.86], [3.06, 11.27, 1.95], [3.06, 8.88, 27.26], [3.06, 2.26, 27.37], [1.02, 10.69, 28.38], [3.06, 12.73, 28.6], [1.02, 3.98, 28.72], [3.06, 6.12, 28.77], [7.15, 8.68, 0.65], [7.15, 2.18, 0.86], [5.11, 6.67, 1.2], [5.11, 0.28, 1.24], [7.15, 4.71, 1.86], [7.15, 11.27, 1.95], [7.15, 8.88, 27.26], [7.15, 2.26, 27.37], [5.11, 10.69, 28.38], [7.15, 12.73, 28.6], [5.11, 3.98, 28.72], [7.15, 6.12, 28.77], [1.02, 9.31, 2.42], [1.02, 2.91, 2.5], [3.06, 7.35, 3.2], [3.06, 0.91, 3.25], [1.01, 11.9, 3.84], [1.01, 5.42, 3.84], [3.06, 9.94, 4.47], [3.06, 3.5, 4.52], [1.01, 8.0, 5.12], [1.01, 1.55, 5.14], [3.05, 12.53, 5.78], [3.04, 6.06, 5.78], [1.0, 10.59, 6.4], [1.01, 4.13, 6.44], [3.05, 2.18, 7.1], [3.05, 8.65, 7.06], [1.0, 0.25, 7.73], [0.99, 6.7, 7.72], [3.04, 11.23, 8.36], [3.05, 4.75, 8.38], [0.98, 9.3, 8.95], [1.0, 2.82, 9.04], [3.06, 0.86, 9.68], [3.06, 7.32, 9.62], [1.01, 11.86, 10.34], [0.99, 5.39, 10.3], [3.03, 9.88, 10.9], [3.05, 3.44, 11.0], [1.01, 1.52, 11.64], [0.84, 7.9, 11.3], [3.06, 12.48, 12.31], [3.01, 6.13, 12.32], [1.02, 4.04, 12.67], [1.08, 10.46, 12.83], [3.08, 2.24, 13.79], [1.01, 0.23, 14.02], [3.26, 9.11, 14.48], [1.11, 7.17, 14.06], [1.03, 4.37, 15.2], [1.04, 10.78, 15.52], [3.03, 6.29, 15.81], [3.09, 12.64, 15.83], [1.05, 8.24, 16.51], [1.04, 1.68, 16.52], [3.08, 3.64, 17.0], [3.11, 10.08, 17.22], [1.04, 5.58, 17.83], [1.05, 12.04, 17.89], [3.09, 1.05, 18.45], [3.09, 7.52, 18.46], [1.04, 2.99, 19.08], [1.04, 9.43, 19.18], [3.09, 4.93, 19.74], [3.09, 11.39, 19.78], [1.04, 0.41, 20.4], [1.05, 6.86, 20.42], [3.08, 2.35, 21.03], [3.09, 8.79, 21.09], [1.04, 4.28, 21.7], [1.04, 10.74, 21.72], [3.08, 12.68, 22.34], [3.08, 6.21, 22.34], [1.03, 1.7, 22.97], [1.04, 8.15, 23.02], [3.08, 3.64, 23.64], [3.08, 10.09, 23.67], [1.03, 12.04, 24.27], [1.03, 5.57, 24.33], [3.08, 1.04, 24.89], [3.08, 7.46, 24.95], [1.03, 2.98, 25.5], [1.03, 9.49, 25.6], [3.07, 11.41, 26.24], [3.07, 4.87, 26.35], [1.02, 0.45, 26.91], [1.02, 6.9, 26.95], [5.11, 9.31, 2.42], [5.11, 2.91, 2.5], [7.14, 7.35, 3.2], [7.14, 0.91, 3.25], [5.1, 11.9, 3.84], [5.1, 5.42, 3.84], [7.14, 9.94, 4.47], [7.14, 3.5, 4.52], [5.09, 8.01, 5.12], [5.1, 1.55, 5.14], [7.14, 12.53, 5.78], [7.14, 6.06, 5.78], [5.09, 10.59, 6.42], [5.09, 4.12, 6.44], [7.13, 2.18, 7.1], [7.12, 8.64, 7.06], [5.09, 0.24, 7.73], [5.08, 6.69, 7.69], [7.13, 11.23, 8.35], [7.12, 4.76, 8.38], [5.08, 9.28, 9.01], [5.09, 2.83, 9.06], [7.13, 0.88, 9.67], [7.04, 7.32, 9.66], [5.08, 11.89, 10.29], [5.08, 5.45, 10.35], [7.1, 9.95, 10.89], [7.13, 3.44, 11.0], [5.11, 1.53, 11.66], [5.08, 8.08, 11.81], [7.16, 12.45, 12.35], [7.14, 6.02, 12.4], [5.08, 4.07, 12.69], [5.1, 10.72, 12.82], [7.14, 2.26, 13.79], [5.14, 0.16, 14.02], [7.07, 9.04, 14.23], [5.11, 6.81, 14.28], [5.15, 4.27, 15.24], [5.19, 10.86, 15.54], [7.26, 6.32, 15.76], [7.19, 12.68, 15.81], [5.2, 8.26, 16.53], [5.14, 1.68, 16.52], [7.18, 3.64, 17.01], [7.2, 10.04, 17.17], [5.13, 5.59, 17.81], [5.14, 12.05, 17.91], [7.18, 1.04, 18.45], [7.18, 7.51, 18.47], [5.13, 3.0, 19.08], [5.15, 9.44, 19.18], [7.17, 4.93, 19.74], [7.18, 11.39, 19.77], [5.13, 0.41, 20.4], [5.13, 6.85, 20.42], [7.17, 2.35, 21.03], [7.17, 8.79, 21.09], [5.12, 4.28, 21.7], [5.13, 10.74, 21.72], [7.17, 12.68, 22.34], [7.17, 6.21, 22.34], [5.12, 1.7, 22.97], [5.12, 8.15, 23.02], [7.16, 3.64, 23.64], [7.16, 10.09, 23.67], [5.12, 12.04, 24.27], [5.12, 5.57, 24.33], [7.16, 1.04, 24.89], [7.16, 7.46, 24.95], [5.12, 2.98, 25.5], [5.11, 9.49, 25.6], [7.16, 11.41, 26.24], [7.16, 4.87, 26.35], [5.11, 0.45, 26.91], [5.11, 6.9, 26.95], [2.25, 8.5, 12.67]]}, "run_times": ["search for forms and paths on the learned potential PET-MAD (177 atoms): 3,456 s on 16 vCPUs (Intel Xeon).", "r²SCAN relaxations of forms, paths and saddles in the DFT code, 34 runs (109 to 177 atoms): 108 to 1,364 s each on 8 vCPUs (AMD EPYC, Intel Xeon).", "search for forms and paths on the learned potential PET-MAD, 9 runs (109 to 177 atoms): 2 to 738 s each on 8 vCPUs (AMD EPYC, Intel Xeon).", "r²SCAN single point, with a search for lower electronic states, in the DFT code, 14 runs (177 atoms): 352 to 1,641 s each on 16 vCPUs (AMD EPYC, Intel Xeon, Intel Xeon Platinum 8488C).", "PBEsol stresses of the perfect crystal, for its lattice, in the DFT code (4 atoms): 5 s on 16 vCPUs (AMD EPYC).", "PBEsol single point, with a search for lower electronic states, in the DFT code, 5 runs (177 atoms): 19 to 31 s each on one H100.", "RPBE stresses of the perfect crystal, for its lattice, in the DFT code (4 atoms): 5 s on 16 vCPUs (AMD EPYC).", "RPBE single point, with a search for lower electronic states, in the DFT code, 5 runs (177 atoms): 20 to 35 s each on one H100.", "r²SCAN single point, with a search for lower electronic states, in the DFT code (176 atoms): 34 s on one H200.", "PBEsol single point, with a search for lower electronic states, in the DFT code (176 atoms): 22 s on one H200.", "RPBE single point, with a search for lower electronic states, in the DFT code (176 atoms): 19 s on one H200.", "r²SCAN single point, with a search for lower electronic states, in the DFT code, 4 runs (108 to 109 atoms): 149 to 314 s each on 8 vCPUs (AMD EPYC, AMD EPYC 9755).", "PBEsol single point, with a search for lower electronic states, in the DFT code, 3 runs (108 to 109 atoms): 80 to 89 s each on 8 vCPUs (AMD EPYC, AMD EPYC 9755).", "RPBE single point, with a search for lower electronic states, in the DFT code, 3 runs (108 to 109 atoms): 88 to 118 s each on 8 vCPUs (AMD EPYC, AMD EPYC 9755)."]}